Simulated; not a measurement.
{"material": "amorphous Mg₅₈Al₃₄Si₈ oxide", "family": "silicate, aluminate and oxynitride glasses", "design": {"Al": 34, "Mg": 58, "Sr": 0, "La": 0, "Y": 0, "Sc": 0, "Ta": 0, "Ti": 0, "nitrogen": 0}, "nominal_atomic_percent": {"Mg": 25.78, "Al": 15.11, "Si": 3.56, "O": 55.56}, "method": "One small cell of this glass, which a learned potential quenched from the melt. r²SCAN in the DFT code relaxed the atoms without spin, in a cell whose volume the potential had set, and HSE06 was run on the result. A gap lies between a cell's highest filled and lowest empty levels at Γ, so tail and defect states count. The formation energy is from the elements' crystals and O₂ and N₂ molecules, with no correction. The quench is many orders of magnitude faster than any real melt's, and the glass has no hydrogen or pores, so a deposited film may be denser or lighter. This composition may crystallise or unmix when it is really melted.", "check_against_measurements": "None of these values has been checked against measurements.", "atoms_in_the_cell": {"Al": 12, "Mg": 21, "O": 45, "Si": 3}, "shows_crystalline_order": false, "formation_energy_ev_per_atom": -2.97, "r2scan_gap_ev": 3.902, "hse06_gap_ev": 4.945, "relaxation": {"converged": true, "steps": 5, "energy_change_ev": -0.049, "largest_force_left_ev_per_angstrom": 0.026}, "structure_from_the_learned_potential": {"cubic_cell_side_angstrom": 9.842, "positions_angstrom": {"Al": [[7.047, 7.729, 6.672], [5.712, 2.154, 9.317], [0.964, 3.294, 6.427], [4.832, 7.067, 0.195], [2.601, 9.248, 3.062], [4.926, 9.471, 8.468], [7.509, 6.524, 0.369], [0.262, 4.274, 3.582], [8.204, 2.647, 5.126], [9.636, 4.854, 0.568], [2.519, 4.983, 8.973], [7.377, 9.621, 4.276]], "Mg": [[2.581, 2.176, 8.349], [2.469, 2.855, 1.677], [2.272, 1.366, 4.869], [5.158, 2.537, 6.461], [2.223, 9.357, 0.28], [9.657, 0.241, 6.727], [4.713, 1.852, 3.33], [1.326, 7.16, 4.83], [7.651, 2.185, 2.097], [8.051, 6.517, 3.319], [3.215, 4.58, 4.4], [8.138, 3.897, 8.132], [9.351, 8.863, 1.793], [5.357, 5.192, 7.849], [9.825, 7.158, 8.464], [4.852, 4.378, 1.239], [7.792, 9.274, 8.879], [4.36, 9.223, 5.249], [4.672, 6.889, 3.023], [1.995, 6.282, 1.924], [5.694, 9.408, 1.632]], "O": [[8.644, 7.969, 0.181], [6.045, 2.811, 1.063], [6.314, 8.686, 5.369], [1.62, 8.41, 8.59], [4.244, 1.392, 5.202], [2.726, 1.158, 2.746], [3.611, 6.395, 8.441], [4.407, 1.394, 8.207], [9.769, 5.903, 4.103], [1.223, 5.813, 9.821], [1.007, 4.276, 1.977], [1.951, 3.97, 7.667], [9.066, 3.434, 6.457], [9.285, 3.191, 9.735], [8.673, 8.286, 7.111], [6.256, 0.475, 9.604], [6.206, 7.541, 1.363], [8.601, 5.594, 8.952], [6.724, 5.934, 6.456], [1.507, 3.552, 4.74], [2.014, 9.165, 4.712], [1.528, 8.436, 1.89], [1.519, 1.424, 0.034], [3.862, 6.163, 1.341], [3.961, 3.612, 2.874], [6.619, 3.422, 5.215], [3.401, 3.671, 9.801], [6.146, 5.796, 3.884], [4.124, 8.771, 0.078], [4.582, 4.606, 5.928], [1.695, 6.794, 6.69], [9.079, 0.886, 8.503], [6.241, 3.283, 8.035], [5.951, 5.71, 9.598], [8.294, 0.911, 5.33], [3.813, 8.688, 7.123], [8.372, 5.564, 1.631], [6.177, 8.209, 8.138], [9.047, 0.952, 1.304], [2.83, 6.381, 3.794], [4.329, 8.83, 3.153], [8.761, 3.125, 3.539], [8.33, 8.467, 3.38], [1.386, 1.58, 6.644], [6.496, 0.817, 3.075]], "Si": [[2.679, 7.619, 7.639], [6.063, 4.974, 5.266], [9.71, 1.599, 9.808]]}}, "structure_relaxed_by_dft": {"cubic_cell_side_angstrom": 9.842, "positions_angstrom": {"Al": [[7.042, 7.75, 6.673], [5.737, 2.148, 9.31], [0.969, 3.283, 6.417], [4.834, 7.053, 0.196], [2.604, 9.244, 3.046], [4.924, 9.458, 8.482], [7.512, 6.52, 0.378], [0.257, 4.287, 3.591], [8.204, 2.675, 5.13], [9.634, 4.854, 0.586], [2.509, 4.979, 8.984], [7.378, 9.641, 4.274]], "Mg": [[2.578, 2.169, 8.355], [2.453, 2.859, 1.695], [2.26, 1.342, 4.867], [5.165, 2.535, 6.446], [2.211, 9.331, 0.262], [9.64, 0.248, 6.738], [4.701, 1.848, 3.335], [1.337, 7.156, 4.815], [7.65, 2.194, 2.092], [8.049, 6.527, 3.335], [3.212, 4.578, 4.395], [8.147, 3.91, 8.132], [9.361, 8.875, 1.801], [5.353, 5.206, 7.84], [9.817, 7.16, 8.491], [4.853, 4.372, 1.241], [7.794, 9.27, 8.897], [4.344, 9.219, 5.241], [4.656, 6.884, 3.013], [2.007, 6.287, 1.906], [5.699, 9.385, 1.643]], "O": [[8.654, 7.97, 0.194], [6.076, 2.838, 1.034], [6.315, 8.706, 5.367], [1.616, 8.38, 8.574], [4.234, 1.391, 5.197], [2.736, 1.151, 2.733], [3.609, 6.377, 8.442], [4.414, 1.387, 8.207], [9.754, 5.909, 4.131], [1.216, 5.812, 9.82], [1.006, 4.288, 1.988], [1.952, 3.962, 7.665], [9.077, 3.449, 6.456], [9.294, 3.192, 9.739], [8.669, 8.299, 7.118], [6.248, 0.465, 9.619], [6.206, 7.526, 1.361], [8.606, 5.592, 8.966], [6.708, 5.953, 6.457], [1.509, 3.535, 4.731], [2.021, 9.157, 4.695], [1.533, 8.426, 1.881], [1.511, 1.411, 0.027], [3.869, 6.147, 1.337], [3.969, 3.604, 2.874], [6.619, 3.444, 5.206], [3.386, 3.659, 9.804], [6.144, 5.815, 3.888], [4.122, 8.762, 0.091], [4.582, 4.615, 5.923], [1.737, 6.779, 6.647], [9.065, 0.893, 8.513], [6.243, 3.276, 8.016], [5.955, 5.704, 9.587], [8.279, 0.935, 5.339], [3.818, 8.68, 7.124], [8.38, 5.579, 1.646], [6.187, 8.212, 8.149], [9.055, 0.964, 1.316], [2.821, 6.369, 3.775], [4.326, 8.824, 3.155], [8.762, 3.125, 3.538], [8.347, 8.483, 3.4], [1.377, 1.567, 6.641], [6.489, 0.831, 3.071]], "Si": [[2.685, 7.603, 7.623], [6.057, 4.993, 5.264], [9.706, 1.6, 9.813]]}}, "run_times": ["a learned potential's quench at 7 K/ps in LAMMPS, 4 melts to a run, 4 runs (398 to 399 atoms): 3,517 to 5,679 s each on 4 vCPUs (AMD EPYC).", "a learned potential's quench of 6 small cells in LAMMPS (81 atoms): 351 s on 4 vCPUs (AMD EPYC).", "r²SCAN relaxation, 6 runs (79 to 81 atoms): 13 to 32 s each on 16 vCPUs (AMD EPYC).", "r²SCAN single point, 6 runs (79 to 81 atoms): 6 to 10 s each on 16 vCPUs (AMD EPYC, Intel Xeon).", "HSE06 single point, 6 runs (79 to 81 atoms): 19 to 22 s each on 16 vCPUs (AMD EPYC, Intel Xeon)."]}